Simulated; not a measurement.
{"property": "cleavage with guests", "host": "Ir", "host_structure": "fcc", "plane": "(1 1 1)", "guest": "Ga on Ir sites", "coverage": "3.91 per nm², which is 1 in 4 of the plane's own cells", "series": ["The cleavage of fcc Ir on (1 1 1), with guests on Ir sites, 1 in 4 cells", "The cleavage of fcc Ir on (1 1 1), with Ga on Ir sites"], "definition": "The guests lie in an ordered sheet at the cut. The work of separation is the energy to part the crystal at a cut, per unit area, and so is the sum of the two new faces' energies. The rigid one moves the two sides apart with no atom relaxed, and the traction is its slope with the opening. The relaxed work's change for each guest is the guest's energy on the new face less that in the crystal, which is the segregation energy in Rice and Wang's theory of embrittlement. A negative one weakens the crystal. The number of guests is fixed, as in a fast fracture, and every cell is neutral. The relaxed work takes them from their lowest form in the crystal to their lowest on a face, and the rigid one parts the crystal as it has relaxed around them. The rigid values are those of one cut. The cut one layer further along, or one that leaves the guests on the other half, can be weaker. Other defects of the same atoms in the crystal, such as an interstitial guest beside a vacancy, weren't searched, and may be lower. The z axis is the plane's normal, so a slab's upper face is (1 1 1).", "method": "r²SCAN in VASP 6.6.1 (a patched build), on 28 sites that are 15.5 Å thick, in a cell of 5.44 × 5.44 Å at 60°, with about 12.5 Å of vacuum once they're apart. The learned potential PET-MAD ranked the plane's cuts, of which r²SCAN's lowest was taken, and searched the clean faces for a reconstruction in this cell. It then relaxed the guest from the faces' outermost Ir sites, and from each sort of Ir site in the crystal, in 22 relaxations. r²SCAN relaxed the lowest forms, and every value and structure here is DFT's. In the crystal the plane's lattice and the cell's lean were held, and its height relaxed on the coarser mesh, so the traction at no opening isn't quite zero. The guest was given no moment of its own in its relaxations. In the guest's relaxations, the host's own atoms were given moments only on a face whose clean form has some. Proposed forms in which a layer peels off, or a whole dense plane of a clean face slides onto other sites, were left out, since in a metastable crystal they begin another phase. The slab's middle, with 4 of its atoms, was held as in the crystal. The rest was relaxed on 25 k-points, and the energy is on 75 k-points, with Methfessel–Paxton smearing of 0.16 eV and, where its faces differ, a dipole correction. A relaxation had that only if the slab has a gap and its two vacuum levels differ by over 1 eV. The closed cell has the same points in the plane, and its cut was opened by lengthening its third vector, with fewer points along that as it opens, which can move the curve's tail by up to 3% of the work. All values are from plane waves to 600 eV and the PAW datasets Ir_sv_GW and Ga_h. Stresses were corrected for the basis's Pulay stress. Moments, parallel on each face, were tried on any d elements among the atoms that lose bonds. A magnetic state is given if it's over 4 meV lower, so where moments are just setting in, a traction can be too high by a few per cent of the peak. PBEsol, RPBE and r²SCAN+rVV10 repeated the key energies, and the traction at r²SCAN's peak, as single points on its structures, strained to their own lattices, but for r²SCAN+rVV10, which is on r²SCAN's. The other functionals had the starting moments of r²SCAN's magnetic states, and tried no others. Bader's charges are from critic2. Neighbours are listed out to 3.32 Å, or to 1.22 times the nearest one's distance if that is more, and gaps are those on the k-mesh. There is no spin–orbit coupling, zero-point motion or temperature.", "known_errors": "On the cases calculated so far, the main method missed its check against published measurements, most of them taken from abstracts or at second hand: against solutes' measured enthalpies of segregation to elements' surfaces, the sign was right in 63 of 69. The size was off by 85% (0.33 eV) at the median of 30, and typically 1.7 times the measured one, and the order was right in 87% of the pairs whose measurements differ by over 30%. In a few tests, a finer k-mesh, a thicker slab or single points in a second code, our DFT code, moved a guest's change in the relaxed work by about 0.01 eV, or under 1% of its cell's work. A harder search of 9 random cases moved none by over 0.01 eV. Those forms are included, but a face, or a guest on a site, may have a lower one too. The changes in the rigid work and the traction depend far more on the guest's form, and on how it lies to the cut: with N in AlN, two equally low forms give the first as 0.0 and −1.0 eV. ", "change_in_the_relaxed_work_eV_per_guest": {"r2SCAN": -0.55, "PBEsol": -0.62, "RPBE": -0.55, "r2SCAN+rVV10": -0.61}, "agreement_on_that_change": "The methods agree on the sign. They span 0.07 eV, or 12% of their mean size.", "change_in_the_relaxed_work_percent": {"r2SCAN": -6.8, "PBEsol": -7.4, "RPBE": -8.2, "r2SCAN+rVV10": -6.5}, "change_in_the_rigid_work_eV_per_guest": {"r2SCAN": -0.45, "PBEsol": -0.51, "RPBE": -0.44, "r2SCAN+rVV10": -0.51}, "change_in_the_peak_traction_percent": {"r2SCAN": -7.4, "PBEsol": -8.6, "RPBE": -8.9, "r2SCAN+rVV10": -7.3}, "agreement_on_the_traction's_change": "The methods agree on the sign. They span 1.6 percentage points, or 20% of their mean size.", "relaxed_work_of_separation_J_per_m2": {"with_guests": {"r2SCAN": 4.7, "PBEsol": 4.93, "RPBE": 3.81, "r2SCAN+rVV10": 5.51}, "clean": {"r2SCAN": 5.04, "PBEsol": 5.33, "RPBE": 4.15, "r2SCAN+rVV10": 5.9}}, "peak_traction_GPa": {"with_guests": {"r2SCAN": 39.3, "PBEsol": 40.9, "RPBE": 34.0, "r2SCAN+rVV10": 41.8}, "clean": {"r2SCAN": 42.5, "PBEsol": 44.7, "RPBE": 37.3, "r2SCAN+rVV10": 45.1}}, "cut": {"bonds_broken_in_the_cell": "12 Ir–Ir of 2.72 Å", "outermost_atoms": "4 Ir on both faces", "gap_between_its_atomic_planes_ang": 2.22}, "perfect_crystal_r2SCAN": {"space_group": "Fm-3m (225)", "conventional_cell_to_which_the_indices_refer": {"a_ang": 3.843}, "atoms": [{"element": "Ir", "neighbours_ang": "12 Ir at 2.718", "bader_charge_e": 0.0}]}, "guest_in_the_crystal_r2SCAN": {"distance_from_the_cut's_middle_ang": 1.11, "neighbours_ang": "12 Ir at 2.720", "bader_charge_e": 0.97, "expansion_along_the_normal_on_the_coarser_mesh_ang": 0.02, "that_on_the_finer_mesh_estimated_from_its_remaining_stress_ang": -0.01, "starts_on_the_coarser_mesh": [{"start": "one of the search's", "ended": "as the one given"}], "structure": {"cell_ang": [[5.435, 0.0, 0.0], [2.718, 4.707, 0.0], [-2.718, -1.569, 15.548]], "atoms_ang": ["Ir 1.359 0.785 1.094", "Ir 2.719 1.570 3.327", "Ir 4.077 2.354 5.551", "Ir 5.436 3.139 7.779", "Ir 6.794 3.923 9.982", "Ir 8.146 4.703 12.218", "Ir 2.711 3.142 1.109", "Ir 4.077 3.922 3.327", "Ir 5.436 4.707 5.548", "Ir 6.794 5.491 7.779", "Ir 8.154 6.276 10.000", "Ir 9.512 7.069 12.218", "Ir 10.871 7.845 14.438", "Ir 4.077 0.777 1.109", "Ir 5.434 1.570 3.327", "Ir 6.794 2.355 5.548", "Ir 8.152 3.139 7.779", "Ir 9.512 3.924 10.000", "Ir 10.878 4.703 12.218", "Ir 12.230 5.492 14.438", "Ir 5.442 3.142 1.109", "Ir 6.794 3.923 3.345", "Ir 8.152 4.707 5.548", "Ir 9.512 5.492 7.776", "Ir 10.870 6.276 10.000", "Ir 12.230 7.061 12.234", "Ir 13.589 7.845 14.438", "Ga 9.512 5.492 14.438"]}}, "guest_on_a_face_r2SCAN": {"face": "upper", "height_over_the_host's_outermost_atom_ang": 0.26, "neighbours_ang": "6 Ir at 2.730, 3 Ir at 2.868", "bader_charge_e": 0.73, "work_function_eV": {"upper_face": 5.22, "lower_face": 5.53}, "starts_on_the_coarser_mesh": [{"start": "one of the search's", "ended": "as the one given"}], "structure": {"cell_ang": [[5.435, 0.0, 0.0], [2.718, 4.707, 0.0], [0.0, 0.0, 25.8]], "atoms_ang": ["Ir 1.359 0.784 6.299", "Ir 2.720 1.570 8.460", "Ir 4.077 2.353 10.678", "Ir 5.436 3.137 12.907", "Ir 6.795 3.922 15.108", "Ir 8.163 4.712 17.351", "Ir 2.716 3.138 6.302", "Ir 4.077 3.920 8.460", "Ir 5.435 4.707 10.674", "Ir 6.795 5.491 12.907", "Ir 8.155 6.275 15.133", "Ir 9.512 7.050 17.351", "Ir 10.876 7.842 19.497", "Ir 4.077 0.782 6.302", "Ir 5.434 1.570 8.460", "Ir 6.795 2.352 10.674", "Ir 8.154 3.137 12.907", "Ir 9.512 3.924 15.133", "Ir 10.862 4.712 17.351", "Ir 12.230 5.496 19.497", "Ir 5.437 3.138 6.302", "Ir 6.795 3.922 8.470", "Ir 8.154 4.707 10.674", "Ir 9.512 5.491 12.907", "Ir 10.870 6.275 15.133", "Ir 12.230 7.060 17.360", "Ir 13.585 7.842 19.497", "Ga 9.512 5.491 19.758"]}}, "clean_slab_r2SCAN": {"work_function_eV": 5.52, "largest_move_from_the_crystal's_sites_ang": 0.06}, "rigid_opening_with_guests_r2SCAN": {"columns": ["opening_ang", "energy_J_per_m2", "traction_GPa"], "rows": ["0 | 0.0 | 0.36", "0.25 | 0.516 | 34.1", "0.45 | 1.272 | 39.3", "0.65 | 2.034 | 36.2", "0.9 | 2.843 | 28.4", "1.4 | 3.893 | 14.6", "2.2 | 4.566 | 4.23", "apart | 4.837 | –"]}, "rigid_opening_clean_r2SCAN": {"columns": ["opening_ang", "energy_J_per_m2", "traction_GPa"], "rows": ["0 | 0.0 | 0.13", "0.25 | 0.559 | 36.9", "0.45 | 1.374 | 42.5", "0.65 | 2.193 | 38.8", "0.9 | 3.059 | 30.3", "1.4 | 4.162 | 15.0", "2.2 | 4.844 | 4.21", "apart | 5.117 | –"]}, "run_times": ["r²SCAN relaxation of the crystal, in VASP (1 atoms): 229 s on 16 vCPUs (AMD EPYC).", "a search of cuts and their faces on the learned potential PET-MAD (7 atoms): 72 s on 16 vCPUs (Intel Xeon).", "r²SCAN relaxation of a slab, in VASP (7 atoms): 129 s on 16 vCPUs (AMD EPYC).", "r²SCAN trial of moments, in VASP (7 atoms): 237 s on 16 vCPUs (Intel Xeon).", "r²SCAN relaxation of a slab, from a shake, in VASP (7 atoms): 463 s on 16 vCPUs (Intel Xeon).", "a search of faces in a wider cell on the learned potential PET-MAD (28 atoms): 228 s on 16 vCPUs (AMD EPYC).", "r²SCAN relaxation of a slab, in VASP, 2 runs (28 atoms): 318 to 836 s each on 32 vCPUs (AMD EPYC).", "r²SCAN trial of moments, in VASP (28 atoms): 802 s on 32 vCPUs (AMD EPYC).", "r²SCAN relaxation of a slab, from a shake, in VASP (28 atoms): 2,228 s on 32 vCPUs (AMD EPYC).", "a search of a guest's sites on the learned potential PET-MAD (28 atoms): 81 s on 16 vCPUs (AMD EPYC).", "r²SCAN single point of the closed cell, in VASP, 3 runs (28 atoms): 291 to 863 s each on 32 vCPUs (AMD EPYC).", "r²SCAN single point of a slab, in VASP, 4 runs (28 atoms): 867 to 3,016 s each on 32 vCPUs (AMD EPYC, Intel Xeon).", "r²SCAN single point of a partly opened cut, in VASP, 12 runs (28 atoms): 610 to 1,588 s each on 32 vCPUs (AMD EPYC, Intel Xeon).", "PBEsol relaxation of the crystal, in VASP (1 atoms): 30 s on 16 vCPUs (AMD EPYC).", "PBEsol single point of the closed cell, in VASP, 2 runs (28 atoms): 295 to 447 s each on 32 vCPUs (AMD EPYC).", "PBEsol single point of a slab, in VASP, 4 runs (28 atoms): 320 to 1,403 s each on 32 vCPUs (AMD EPYC, Intel Xeon).", "PBEsol single point of a partly opened cut, in VASP, 2 runs (28 atoms): 283 to 467 s each on 32 vCPUs (AMD EPYC, Intel Xeon).", "RPBE relaxation of the crystal, in VASP (1 atoms): 33 s on 16 vCPUs (AMD EPYC).", "RPBE single point of the closed cell, in VASP, 2 runs (28 atoms): 279 to 389 s each on 32 vCPUs (AMD EPYC).", "RPBE single point of a slab, in VASP, 4 runs (28 atoms): 313 to 797 s each on 32 vCPUs (AMD EPYC, Intel Xeon).", "RPBE single point of a partly opened cut, in VASP, 2 runs (28 atoms): 412 to 665 s each on 32 vCPUs (AMD EPYC).", "r²SCAN+rVV10 single point of the closed cell, in VASP, 2 runs (28 atoms): 389 to 711 s each on 32 vCPUs (Intel Xeon).", "r²SCAN+rVV10 single point of a slab, in VASP, 4 runs (28 atoms): 949 to 1,724 s each on 32 vCPUs (AMD EPYC, Intel Xeon).", "r²SCAN+rVV10 single point of a partly opened cut, in VASP, 2 runs (28 atoms): 936 to 1,085 s each on 32 vCPUs (Intel Xeon).", "r²SCAN relaxation of the crystal with its guest, in VASP (28 atoms): 990 s on 32 vCPUs (AMD EPYC)."]}